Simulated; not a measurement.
{"series": "On Co(0001) with an adatom, one Co atom takes one HCOO after another", "what_changes": "their number", "about": "These values are gathered from the members' own records, and the series may have further members that aren't given here. A pair of members is compared in the methods that have both. The methods disagree on it if two put it in opposite orders, each by more than any stated margin, and it's otherwise too close to tell if one is within that margin. Signs are counted likewise. A percentage is null where the mean size is within the margin. Agreement between methods doesn't show that they're right.", "quantities": [{"quantity": "the energy to take up the last ligand from its acid, in eV", "methods_and_checks": ["A model of a step in thermal atomic layer etching. Materials and reagents are varied systematically, so this pair needn't be a known or workable etch. Each value is the energy of its equation's right side less the left, so a large positive one is a very unfavourable step. What isn't in square brackets is a gas. Each gas is the one written molecule, though some would condense or form dimers, as those of Al and Ga do strongly. Plane-wave PAW DFT, with no zero-point terms. Learned potentials proposed the structures, r²SCAN+rVV10 converged them, and any other method is a single point on those. RPBE has no dispersion term, so can put a state that dispersion binds, as it does a large adsorbed molecule, far too high. This sort of step hasn't been checked against measurements on surfaces."], "members": [{"member": "1", "note": "[surface] + HCOOH → [Co with 1 HCOO] + 0.5 H₂. By a learned potential, the surface with 1 HCOO on its Co atom is metastable by about 0.7 eV.", "r²SCAN+rVV10": -1.76, "rev-vdW-DF2": -1.28, "RPBE": -0.72}, {"member": "2", "note": "[Co with 1 HCOO] + HCOOH → [Co with 2 HCOO] + 0.5 H₂. By a learned potential, the surface with 2 HCOO on its Co atom is metastable by about 1.9 eV.", "r²SCAN+rVV10": -1.5, "rev-vdW-DF2": -1.02, "RPBE": -0.14}], "agreement": {"margin": 0.03, "rev-vdW-DF2 against r²SCAN+rVV10": {"on_each_member's_sign": {"agree": 2, "disagree": 0}, "on_each_pair's_order": {"agree": 1, "disagree": 0}, "mean_difference": 0.48, "mean_absolute_difference_as_percent_of_the_mean_size": 29.4, "mean_absolute_difference_in_changes_between_members_as_percent_of_their_mean_size": 0.0}, "RPBE against r²SCAN+rVV10": {"on_each_member's_sign": {"agree": 2, "disagree": 0}, "on_each_pair's_order": {"agree": 1, "disagree": 0}, "mean_difference": 1.2, "mean_absolute_difference_as_percent_of_the_mean_size": 73.6, "mean_absolute_difference_in_changes_between_members_as_percent_of_their_mean_size": 123.1}}}, {"quantity": "the energy for the atom to leave with its ligands, in eV", "methods_and_checks": ["A model of a step in thermal atomic layer etching. Materials and reagents are varied systematically, so this pair needn't be a known or workable etch. Each value is the energy of its equation's right side less the left, so a large positive one is a very unfavourable step. What isn't in square brackets is a gas. Each gas is the one written molecule, though some would condense or form dimers, as those of Al and Ga do strongly. Plane-wave PAW DFT, with no zero-point terms. Learned potentials proposed the structures, r²SCAN+rVV10 converged them, and any other method is a single point on those. RPBE has no dispersion term, so can put a state that dispersion binds, as it does a large adsorbed molecule, far too high. This sort of step hasn't been checked against measurements on surfaces."], "members": [{"member": "1", "note": "[Co with 1 HCOO] → [flat surface] + Co(HCOO). By a learned potential, the surface with 1 HCOO on its Co atom is metastable by about 0.7 eV.", "r²SCAN+rVV10": 4.51, "rev-vdW-DF2": 4.12, "RPBE": 3.2}, {"member": "2", "note": "[Co with 2 HCOO] → [flat surface] + Co(HCOO)₂. By a learned potential, the surface with 2 HCOO on its Co atom is metastable by about 1.9 eV. RPBE is less sure here.", "r²SCAN+rVV10": 3.68, "rev-vdW-DF2": 3.26, "RPBE": 1.64}], "agreement": {"margin": 0.03, "all methods but RPBE": {"on_each_member's_sign": {"agree": 2, "disagree": 0}, "on_each_pair's_order": {"agree": 1, "disagree": 0}}, "all methods": {"on_each_member's_sign": {"agree": 2, "disagree": 0}, "on_each_pair's_order": {"agree": 1, "disagree": 0}}, "rev-vdW-DF2 against r²SCAN+rVV10": {"on_each_member's_sign": {"agree": 2, "disagree": 0}, "on_each_pair's_order": {"agree": 1, "disagree": 0}, "mean_difference": -0.405, "mean_absolute_difference_as_percent_of_the_mean_size": 9.9, "mean_absolute_difference_in_changes_between_members_as_percent_of_their_mean_size": 3.6}, "RPBE against r²SCAN+rVV10": {"on_each_member's_sign": {"agree": 2, "disagree": 0}, "on_each_pair's_order": {"agree": 1, "disagree": 0}, "mean_difference": -1.67, "mean_absolute_difference_as_percent_of_the_mean_size": 40.9, "mean_absolute_difference_in_changes_between_members_as_percent_of_their_mean_size": 88.0}}}, {"quantity": "the energy of the whole removal from this site, in eV", "methods_and_checks": ["A model of a step in thermal atomic layer etching. Materials and reagents are varied systematically, so this pair needn't be a known or workable etch. Each value is the energy of its equation's right side less the left, so a large positive one is a very unfavourable step. What isn't in square brackets is a gas. Each gas is the one written molecule, though some would condense or form dimers, as those of Al and Ga do strongly. Plane-wave PAW DFT, with no zero-point terms. Learned potentials proposed the structures, r²SCAN+rVV10 converged them, and any other method is a single point on those. RPBE has no dispersion term, so can put a state that dispersion binds, as it does a large adsorbed molecule, far too high. This sort of step hasn't been checked against measurements on surfaces."], "members": [{"member": "1", "note": "[surface] + HCOOH → [flat surface] + Co(HCOO) + 0.5 H₂.", "r²SCAN+rVV10": 2.75, "rev-vdW-DF2": 2.84, "RPBE": 2.49}, {"member": "2", "note": "[surface] + 2 HCOOH → [flat surface] + Co(HCOO)₂ + H₂. RPBE is less sure here.", "r²SCAN+rVV10": 0.42, "rev-vdW-DF2": 0.97, "RPBE": 0.79}], "agreement": {"margin": 0.03, "all methods but RPBE": {"on_each_member's_sign": {"agree": 2, "disagree": 0}, "on_each_pair's_order": {"agree": 1, "disagree": 0}}, "all methods": {"on_each_member's_sign": {"agree": 2, "disagree": 0}, "on_each_pair's_order": {"agree": 1, "disagree": 0}}, "rev-vdW-DF2 against r²SCAN+rVV10": {"on_each_member's_sign": {"agree": 2, "disagree": 0}, "on_each_pair's_order": {"agree": 1, "disagree": 0}, "mean_difference": 0.32, "mean_absolute_difference_as_percent_of_the_mean_size": 20.2, "mean_absolute_difference_in_changes_between_members_as_percent_of_their_mean_size": 19.7}, "RPBE against r²SCAN+rVV10": {"on_each_member's_sign": {"agree": 2, "disagree": 0}, "on_each_pair's_order": {"agree": 1, "disagree": 0}, "mean_difference": 0.055, "mean_absolute_difference_as_percent_of_the_mean_size": 19.9, "mean_absolute_difference_in_changes_between_members_as_percent_of_their_mean_size": 27.0}}}, {"quantity": "the energy of the whole removal from the bulk crystal, in eV", "methods_and_checks": ["A model of a step in thermal atomic layer etching. Materials and reagents are varied systematically, so this pair needn't be a known or workable etch. Each value is the energy of its equation's right side less the left, so a large positive one is a very unfavourable step. What isn't in square brackets is a gas. Each gas is the one written molecule, though some would condense or form dimers, as those of Al and Ga do strongly. Plane-wave PAW DFT, with no zero-point terms. Learned potentials proposed the structures, r²SCAN+rVV10 converged them, and any other method is a single point on those. RPBE has no dispersion term, so can put a state that dispersion binds, as it does a large adsorbed molecule, far too high. This sort of step hasn't been checked against measurements on surfaces."], "members": [{"member": "1", "note": "[Co's share of the crystal] + HCOOH → Co(HCOO) + 0.5 H₂.", "r²SCAN+rVV10": 3.6, "rev-vdW-DF2": 3.91, "RPBE": 3.33}, {"member": "2", "note": "[Co's share of the crystal] + 2 HCOOH → Co(HCOO)₂ + H₂. RPBE is less sure here.", "r²SCAN+rVV10": 1.28, "rev-vdW-DF2": 2.04, "RPBE": 1.63}], "agreement": {"margin": 0.03, "all methods but RPBE": {"on_each_member's_sign": {"agree": 2, "disagree": 0}, "on_each_pair's_order": {"agree": 1, "disagree": 0}}, "all methods": {"on_each_member's_sign": {"agree": 2, "disagree": 0}, "on_each_pair's_order": {"agree": 1, "disagree": 0}}, "rev-vdW-DF2 against r²SCAN+rVV10": {"on_each_member's_sign": {"agree": 2, "disagree": 0}, "on_each_pair's_order": {"agree": 1, "disagree": 0}, "mean_difference": 0.535, "mean_absolute_difference_as_percent_of_the_mean_size": 21.9, "mean_absolute_difference_in_changes_between_members_as_percent_of_their_mean_size": 19.4}, "RPBE against r²SCAN+rVV10": {"on_each_member's_sign": {"agree": 2, "disagree": 0}, "on_each_pair's_order": {"agree": 1, "disagree": 0}, "mean_difference": 0.04, "mean_absolute_difference_as_percent_of_the_mean_size": 12.7, "mean_absolute_difference_in_changes_between_members_as_percent_of_their_mean_size": 26.7}}}]}